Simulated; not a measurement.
{"material": "amorphous La₅₀Si₅₀ oxide", "family": "silicate, aluminate and oxynitride glasses", "design": {"Al": 0, "Mg": 0, "Sr": 0, "La": 50, "Y": 0, "Sc": 0, "Ta": 0, "Ti": 0, "nitrogen": 0}, "nominal_atomic_percent": {"La": 18.18, "Si": 18.18, "O": 63.64}, "method": "One small cell of this glass, which a learned potential quenched from the melt. r²SCAN in the DFT code relaxed the atoms without spin, in a cell whose volume the potential had set, and HSE06 was run on the result. A gap lies between a cell's highest filled and lowest empty levels at Γ, so tail and defect states count. The formation energy is from the elements' crystals and O₂ and N₂ molecules, with no correction. The quench is many orders of magnitude faster than any real melt's, and the glass has no hydrogen or pores, so a deposited film may be denser or lighter. This composition may crystallise or unmix when it is really melted.", "check_against_measurements": "None of these values has been checked against measurements.", "atoms_in_the_cell": {"La": 14, "O": 49, "Si": 14}, "shows_crystalline_order": false, "formation_energy_ev_per_atom": -3.368, "r2scan_gap_ev": 4.462, "hse06_gap_ev": 5.683, "relaxation": {"converged": true, "steps": 7, "energy_change_ev": -0.13, "largest_force_left_ev_per_angstrom": 0.047}, "structure_from_the_learned_potential": {"cubic_cell_side_angstrom": 10.44, "positions_angstrom": {"La": [[5.954, 5.348, 4.757], [9.481, 4.868, 9.562], [1.757, 6.09, 7.113], [5.323, 9.237, 2.849], [8.009, 1.29, 0.86], [1.733, 8.597, 3.992], [9.552, 3.827, 5.223], [2.088, 6.723, 0.645], [5.626, 7.918, 8.951], [3.039, 2.187, 4.995], [9.777, 8.807, 9.242], [4.167, 1.026, 8.576], [1.639, 2.707, 1.459], [7.688, 9.3, 5.616]], "O": [[5.386, 8.191, 5.059], [8.934, 0.664, 9.164], [5.946, 6.401, 2.736], [1.659, 3.882, 3.59], [6.535, 0.607, 4.772], [7.23, 3.429, 5.659], [9.92, 9.748, 3.561], [5.047, 3.594, 9.486], [2.575, 6.468, 2.941], [2.084, 1.376, 7.483], [6.062, 5.621, 0.14], [2.611, 0.925, 0.204], [4.714, 9.466, 7.278], [2.991, 9.136, 1.939], [3.508, 5.014, 5.062], [9.514, 1.514, 4.917], [3.611, 10.027, 4.753], [8.2, 6.84, 8.762], [7.654, 8.632, 3.259], [8.769, 5.17, 3.498], [9.897, 1.729, 2.258], [1.095, 3.57, 6.524], [8.954, 9.449, 1.048], [4.945, 2.045, 6.49], [1.033, 6.102, 4.913], [0.708, 6.55, 9.203], [7.43, 9.345, 8.06], [8.237, 6.304, 1.198], [5.992, 0.946, 2.086], [9.662, 8.001, 6.84], [6.229, 8.104, 0.773], [1.44, 0.873, 3.759], [2.834, 7.979, 6.062], [0.115, 5.171, 1.355], [9.519, 5.328, 7.131], [3.641, 2.158, 2.543], [5.478, 2.827, 4.119], [6.37, 0.871, 9.471], [10.033, 7.461, 2.576], [3.917, 9.264, 9.915], [0.552, 3.058, 9.186], [7.396, 1.29, 6.981], [7.666, 3.47, 10.211], [2.917, 4.494, 0.35], [1.316, 8.992, 0.032], [5.868, 3.454, 1.617], [7.385, 6.763, 6.191], [2.885, 3.727, 8.227], [3.805, 6.084, 8.889]], "Si": [[3.69, 4.54, 9.376], [6.385, 1.987, 5.677], [10.287, 0.951, 3.649], [2.693, 9.769, 0.437], [9.438, 5.922, 2.268], [9.047, 8.808, 2.503], [6.625, 6.645, 1.318], [8.67, 6.726, 7.178], [2.226, 5.337, 4.076], [6.201, 3.996, 0.135], [1.502, 2.818, 7.902], [7.517, 0.518, 8.376], [4.157, 8.937, 5.857], [5.23, 2.294, 2.6]]}}, "structure_relaxed_by_dft": {"cubic_cell_side_angstrom": 10.44, "positions_angstrom": {"La": [[5.946, 5.377, 4.76], [9.48, 4.877, 9.567], [1.732, 6.08, 7.109], [5.343, 9.267, 2.906], [7.987, 1.275, 0.85], [1.739, 8.62, 3.996], [9.552, 3.836, 5.213], [2.121, 6.745, 0.634], [5.639, 7.903, 8.933], [3.027, 2.251, 5.001], [9.768, 8.794, 9.265], [4.169, 1.013, 8.554], [1.634, 2.708, 1.448], [7.743, 9.346, 5.639]], "O": [[5.374, 8.11, 5.076], [8.932, 0.67, 9.173], [5.922, 6.406, 2.73], [1.59, 3.915, 3.582], [6.529, 0.582, 4.744], [7.231, 3.403, 5.652], [9.915, 9.756, 3.565], [5.048, 3.61, 9.499], [2.567, 6.482, 2.947], [2.089, 1.373, 7.471], [6.051, 5.652, 0.153], [2.651, 0.916, 0.2], [4.756, 9.469, 7.257], [3.04, 9.126, 1.933], [3.482, 5.001, 5.047], [9.583, 1.516, 4.924], [3.64, 9.98, 4.741], [8.207, 6.817, 8.761], [7.672, 8.584, 3.291], [8.774, 5.213, 3.506], [9.883, 1.724, 2.249], [1.122, 3.567, 6.493], [8.913, 9.454, 1.072], [4.937, 2.02, 6.489], [1.024, 6.124, 4.926], [0.7, 6.581, 9.236], [7.476, 9.313, 8.088], [8.233, 6.341, 1.206], [5.945, 0.973, 2.075], [9.671, 7.991, 6.872], [6.22, 8.126, 0.772], [1.469, 0.865, 3.698], [2.845, 7.971, 6.094], [0.104, 5.181, 1.352], [9.559, 5.327, 7.144], [3.607, 2.217, 2.538], [5.439, 2.801, 4.132], [6.366, 0.834, 9.464], [10.065, 7.477, 2.553], [3.871, 9.19, 9.868], [0.562, 3.08, 9.158], [7.39, 1.206, 6.952], [7.642, 3.488, 10.235], [2.885, 4.485, 0.325], [1.309, 9.014, 0.058], [5.835, 3.496, 1.639], [7.397, 6.723, 6.215], [2.902, 3.722, 8.203], [3.806, 6.076, 8.881]], "Si": [[3.682, 4.531, 9.368], [6.372, 1.967, 5.663], [10.306, 0.958, 3.632], [2.712, 9.76, 0.434], [9.44, 5.942, 2.27], [9.051, 8.8, 2.519], [6.622, 6.669, 1.33], [8.687, 6.709, 7.182], [2.198, 5.35, 4.071], [6.182, 4.025, 0.157], [1.509, 2.818, 7.88], [7.52, 0.491, 8.381], [4.177, 8.905, 5.863], [5.198, 2.323, 2.597]]}}, "run_times": ["a learned potential's quench at 7 K/ps in LAMMPS, 4 melts to a run, 4 runs (399 to 404 atoms): 3,505 to 3,559 s each on 4 vCPUs (AMD EPYC).", "a learned potential's quench of 6 small cells in LAMMPS (77 atoms): 279 s on 4 vCPUs (Intel Xeon).", "r²SCAN relaxation, 6 runs (77 atoms): 48 to 97 s each on 16 vCPUs (Intel Xeon).", "r²SCAN single point, 6 runs (77 atoms): 17 to 27 s each on 16 vCPUs (Intel Xeon).", "HSE06 single point, 6 runs (77 atoms): 116 to 242 s each on 16 vCPUs (Intel Xeon)."]}